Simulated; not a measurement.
{"film": "amorphous In–Ga–Zn oxide (In:Ga:Zn = 1:1:4)", "defect": "one added O", "series": "Added O atoms in amorphous In–Ga–Zn oxide (In:Ga:Zn = 1:1:4), from site to site", "method": "Plane-wave PAW DFT in our DFT code, at the one k-point (¼, ¼, ¼) and at the film's own fixed lattice. r²SCAN found the structures, with the middle of a smooth cutoff at 330 eV in the searches and then at 540 eV. HSE06, DD-PBE0 and HISS are single points at those structures, at 510 eV. DD-PBE0 has 1/ε∞ = 0.272 of exact exchange, by the film's calculated ε∞, and HISS is a double range-separated hybrid. An even number of electrons was relaxed without spin, and then tested for a lower magnetic state in r²SCAN, but in the hybrids only at a peroxide's saddles with a narrow gap. \"HSE06, relaxed\" is no single point, but has each structure converged again in HSE06. At each charge DFT relaxed starting structures about the site. Where a first round of those gave a form of the wanted sort, with an even number of electrons, a learned potential proposed more. The lowest form of that sort was taken, which needn't be the lowest in the cell. Where hops were searched, it then settled, step by step, into any lower minimum that it reaches with its charge kept, either over less than 0.2 eV or, if that minimum is no hop away, by a way no higher than its lowest hop. The film wasn't annealed about it. At −2 the added O is an oxide ion like the rest, and is taken to be the one that is left over when all O are matched to the perfect film's sites by the least movement. At 0 two O are bonded, as a peroxide. The first starts lay within about 3.5 Å of the chosen O, and were followed wherever they relaxed to. The charge −1, which has one hole within 4.2 Å of the added O, was searched from their forms. A single hole counts as trapped if two atoms have at least 0.45 of its spin in r²SCAN, by Hirshfeld's moments. r²SCAN tends to spread a hole, and to distort the film too little about it. It may find none where a hybrid would, and the hybrids' single points may bind one too weakly. That, or a missed form, would make the correlation energy U too low. So a hole was also relaxed in HSE06 directly, with the metals pushed back from one O near the defect, and the spin set there. It began from r²SCAN's lowest minimum, or from the form with no hole, and r²SCAN's starts may include its result. In \"HSE06, relaxed\", levels and comparisons between sites take the lower of the two forms, unless that hole went over 4.2 Å away. Where it's over 0.1 eV the lower, those comparisons leave out the other methods' values that involve this charge, as a film's means always do. They leave out those values in every method where HSE06's hole didn't stay at the defect, and r²SCAN's lies over 0.2 eV above one that spread or went elsewhere. A hop moves the defect by over 1.5 Å, or changes which anions are bonded to each other. It keeps its charge all the way, and in r²SCAN has a barrier back of at least 0.15 eV. Ways on which the charge leaves for a band weren't aimed at, and don't count. An oxide ion often moves by pushing on the next, so any O within 3 Å of it may make that move. But where the spare's own place moves no more than 1.5 Å, it's called a rearrangement, and isn't ranked among the ion's hops. A peroxide's paths were searched without spin, so a lower one on which its two holes part would be missed. A hop's barrier is r²SCAN's highest saddle over the start, with no zero-point energy or correction for images. Where it has several, those within 0.1 eV of that one were tested too, and some lower ones, as where its prefactor is large. So was every saddle at which a peroxide's bond is over 1.6 Å long, or shared with a third O, as the hybrids raise those. Its rate adds the waiting time over any of them that lengthens the wait by a quarter or more in some method. An untested one may still be the slowest. A rate is along that one way, and counts no time in any minimum but the start. A hop's end may fall further. A single hop may be undone, so these aren't the activation energies of diffusion. Climbing-image nudged elastic bands (NEBs) ran towards the likeliest neighbouring minima. A saddle was sought at each hump, and any that converged was relaxed down both sides, until saddles, or NEBs with no hump, joined the two ends, or a few rounds had run. The lowest hops found are given, with each sort of end in turn. Rates are from harmonic transition-state theory with quantum modes and no thermal expansion, times Skodje and Truhlar's tunnelling factor for a parabolic barrier. A prefactor is one saddle's rate divided by exp(−barrier/kT), so it includes the zero-point energy, which the barrier leaves out. Every method's rate has r²SCAN's prefactor, in which any other mode within 15 cm⁻¹ of zero counts as 15. The modes are the whole cell's, at the lower cutoff. Structures and charges are r²SCAN's. A way that was still unjoined after a few rounds of NEBs was dropped, unless those put it under every joined hop, in which case more were run. In, Ga and Zn count as bonded to O, F or N within 2.65, 2.35 and 2.5 Å, and to Cl within 0.35 more. Two anions are bonded within 2.1 Å, or 2.3 with Cl. A metal's count of O leaves out an added O₂. Its bond to O is broken or made if it passes that length by 0.15 Å on both sides.", "film's_making": "The film is modelled by 6 cubic, periodic and stoichiometric cells of 156 atoms, with no surface and no hydrogen of their own. A learned potential cooled each from a melt, at 10 K/ps from 1,900 to 700 K, at no pressure. 2 more of this film's cells were dropped for beginning to crystallise. r²SCAN relaxed the cells to zero pressure, though a cube keeps a shear stress of about 1 GPa, and aged them: it put a vacancy (neutral, and +2) or a proton at each O, or a hydride beside each metal atom, relaxed, undid that and relaxed again, and kept any form that was over 0.04 eV lower with no O–O or metal–metal bond. A wider search can still find lower ones. A sputtered or ALD film isn't made so, and its structure may differ.", "known_errors": "At 14 sites of seven such defects in two compositions, r²SCAN's search was repeated with about twice the starts and paths. Two, of F and Cl in an O's place, found lower starts and hadn't ended. Of the others' 14 lowest barriers, eight stayed within 0.05 eV, and six fell, by 3 to 23%, so a lower hop is often missed. Converged again in cells four times as large, in r²SCAN at the lower cutoff, 13 barriers moved by 0.06 eV (root mean square; 4% of their mean), and one of them by about 20%. Another, which moves 26 atoms, didn't converge there. At the same structures, 94 r²SCAN barriers, none of them O₂'s, differed in VASP by 0.05 eV (root mean square; 4% of their mean), and the oxide ion's by 9%. Against the RPA at the same structures, 131 barriers of F, Cl, N₂ and the oxide ion differed by 8% in r²SCAN, 4% in HSE06, 5% in DD-PBE0 and 14% in HISS (root mean squares, over their mean of 1.3 eV). But 31 of a peroxide were on average 5% under the RPA's in r²SCAN, and 28% over it in HSE06, 33% in DD-PBE0 and 55% in HISS. These defects' prefactors weren't tested, and nor was the harmonic approximation.", "lab_check": "We know of no measured barrier or rate that is surely this defect's, so these values are unchecked.", "cell": {"atoms": "In12 Ga12 Zn48 O84", "side_Å": 12.49, "film's_density_g/cm³": 5.7}, "site": "cell 1, site 83, an O that was chosen at random, apart from its cell's others", "charges": [{"charge": "−2", "start": {"it_is": "an oxide ion", "its_anions": [{"atom": "O", "its_metals_(and_how_many_O_each_has)": "Zn at 1.89 Å (4 O), Zn at 1.94 Å (4 O), In at 2.02 Å (4 O)", "Bader_charge_e": -1.28}]}, "other_charges'_lowest_forms,_with_electrons_at_the_conduction_edge": {"0": {"away_Å": 6.0, "over_this_start,_with_that_move_but_no_barrier_eV": {"r²SCAN": 1.81, "HSE06": 2.23, "DD-PBE0": 3.0, "HISS": 3.05, "HSE06, relaxed": 2.26}}, "−1": {"away_Å": 0.0, "over_this_start,_with_that_move_but_no_barrier_eV": {"HSE06, relaxed": 1.74}}}, "search": "43 relaxations at neighbouring places, 31 NEBs and 31 saddles, some of which may be the same", "hops": [{"hop": "the spare oxide ion moves on", "the_spare's_place_moves,_whichever_O_takes_it,_by_Å": 5.83, "saddles_on_the_way": 3, "film's_change": {"furthest_move": "O by 2.31 Å", "move_over_0.5_Å": "9 O", "bonds_broken": "1 In–O, 2 Ga–O and 4 Zn–O", "bonds_made": "1 In–O, 2 Ga–O and 5 Zn–O"}, "saddle": {"its_unstable_mode_moves_most": "O", "moving_O's_metals": "Zn at 1.84 Å (4 O), Zn at 1.89 Å (4 O), Zn at 1.92 Å (5 O)", "atoms_within_3.5_Å_of_the_moving_O_xyz": "O 0.00 0.00 0.00; Zn 1.17 0.72 1.23; Zn 0.11 -1.87 0.25; Zn -1.37 0.44 -1.27; O 0.01 -0.57 -2.53; O 0.82 -1.22 2.16; Ga 1.82 -0.46 -2.06; O -1.00 2.47 -1.16; O -2.95 0.18 -0.10; O -1.44 -2.58 -0.72; O 0.49 2.70 1.49; Zn -2.57 0.43 1.78; O 2.26 1.29 -1.88; O 2.91 -1.32 -0.79; Ga -1.07 3.11 0.57; Zn 0.87 2.52 -2.06", "imaginary_wavenumber_cm⁻¹": 99}, "end": {"it_is": "an oxide ion", "its_anions": [{"atom": "O", "its_metals_(and_how_many_O_each_has)": "Ga at 1.79 Å (4 O), Ga at 1.96 Å (5 O), Zn at 1.97 Å (5 O), Zn at 2.48 Å (5 O)", "Bader_charge_e": -1.32}]}, "end_over_the_start_eV": {"r²SCAN": 0.33, "HSE06": 0.41, "DD-PBE0": 0.41, "HISS": 0.44, "HSE06, relaxed": 0.41}, "barrier_eV": {"r²SCAN": 0.8, "HSE06": 0.86, "DD-PBE0": 0.86, "HISS": 0.88, "HSE06, relaxed": 0.86}, "barrier's_range_across_methods": {"eV": 0.09, "percent_of_their_mean": 10}, "zero-point_change_eV": -0.02, "other_saddles_that_slow_it": [{"over_r²SCAN's_highest_eV": {"r²SCAN": -0.01, "HSE06": 0.02, "DD-PBE0": 0.02, "HISS": 0.05}, "imaginary_wavenumber_cm⁻¹": 71, "zero-point_change_eV": -0.01, "prefactor_THz": {"100 °C": 25.0, "250 °C": 25.0, "400 °C": 25.0}}], "rates": {"100 °C": {"prefactor_THz": 40.0, "log10_of_the_rate_per_second": {"r²SCAN": 2.5, "HSE06": 1.5, "DD-PBE0": 1.3, "HISS": 0.7, "HSE06, relaxed": 1.5}, "range_in_decades": 1.8}, "250 °C": {"prefactor_THz": 40.0, "log10_of_the_rate_per_second": {"r²SCAN": 5.5, "HSE06": 4.8, "DD-PBE0": 4.7, "HISS": 4.3, "HSE06, relaxed": 4.8}, "range_in_decades": 1.2}, "400 °C": {"prefactor_THz": 40.0, "log10_of_the_rate_per_second": {"r²SCAN": 7.2, "HSE06": 6.7, "DD-PBE0": 6.6, "HISS": 6.3, "HSE06, relaxed": 6.7}, "range_in_decades": 1.0}}, "notes": ["Its rates count the other saddle given too, while the barrier and the prefactor beside them are those of r²SCAN's highest alone. A height over it is from single points at both saddles, as the search left them, with spin tested only at a narrow gap. Relaxed HSE06 takes HSE06's."]}, {"hop": "the spare oxide ion moves on", "the_spare's_place_moves,_whichever_O_takes_it,_by_Å": 4.8, "saddles_on_the_way": 4, "film's_change": {"furthest_move": "O by 3.30 Å", "move_over_0.5_Å": "14 O, 2 In and 2 Zn", "bonds_broken": "3 In–O and 9 Zn–O", "bonds_made": "2 In–O, 1 Ga–O and 10 Zn–O"}, "saddle": {"its_unstable_mode_moves_most": "O", "moving_O's_metals": "Zn at 1.87 Å (4 O), Zn at 1.93 Å (4 O), Zn at 1.97 Å (5 O)", "atoms_within_3.5_Å_of_the_moving_O_xyz": "O 0.00 0.00 0.00; Zn 1.68 -0.78 0.21; Zn -1.69 -0.52 0.80; Zn -0.76 1.15 -1.41; O -2.69 0.41 -0.67; O -1.17 2.65 -0.03; O 1.86 -0.44 2.30; In 0.15 0.66 2.93; Zn 0.62 3.00 0.47; O -1.92 0.56 2.51; O -2.05 -2.40 0.63; O 0.09 0.34 -3.28; O 3.32 0.26 -0.03; O 1.85 2.66 -1.06; O 2.18 -2.69 -0.08", "imaginary_wavenumber_cm⁻¹": 56}, "end": {"it_is": "an oxide ion", "its_anions": [{"atom": "O", "its_metals_(and_how_many_O_each_has)": "Zn at 2.05 Å (4 O), In at 2.09 Å (5 O), Zn at 2.11 Å (5 O), In at 2.12 Å (5 O)", "Bader_charge_e": -1.27}]}, "end_over_the_start_eV": {"r²SCAN": 0.22, "HSE06": 0.39, "DD-PBE0": 0.4, "HISS": 0.57, "HSE06, relaxed": 0.37}, "barrier_eV": {"r²SCAN": 0.85, "HSE06": 0.98, "DD-PBE0": 1.02, "HISS": 1.28, "HSE06, relaxed": 0.98}, "barrier's_range_across_methods": {"eV": 0.43, "percent_of_their_mean": 42}, "zero-point_change_eV": -0.08, "other_saddles_that_slow_it": [{"over_r²SCAN's_highest_eV": {"r²SCAN": -0.03, "HSE06": -0.11, "DD-PBE0": -0.13, "HISS": -0.25}, "imaginary_wavenumber_cm⁻¹": 179, "zero-point_change_eV": -0.06, "prefactor_THz": {"100 °C": 140.0, "250 °C": 110.0, "400 °C": 100.0}}, {"over_r²SCAN's_highest_eV": {"r²SCAN": -0.05, "HSE06": -0.04, "DD-PBE0": -0.04, "HISS": -0.03}, "imaginary_wavenumber_cm⁻¹": 35, "zero-point_change_eV": -0.07, "prefactor_THz": {"100 °C": 70.0, "250 °C": 50.0, "400 °C": 43.0}}], "rates": {"100 °C": {"prefactor_THz": 150.0, "log10_of_the_rate_per_second": {"r²SCAN": 2.5, "HSE06": 0.7, "DD-PBE0": 0.1, "HISS": -3.3, "HSE06, relaxed": 0.8}, "range_in_decades": 5.8}, "250 °C": {"prefactor_THz": 100.0, "log10_of_the_rate_per_second": {"r²SCAN": 5.5, "HSE06": 4.2, "DD-PBE0": 3.9, "HISS": 1.4, "HSE06, relaxed": 4.3}, "range_in_decades": 4.2}, "400 °C": {"prefactor_THz": 88.0, "log10_of_the_rate_per_second": {"r²SCAN": 7.2, "HSE06": 6.2, "DD-PBE0": 5.9, "HISS": 4.0, "HSE06, relaxed": 6.3}, "range_in_decades": 3.2}}, "notes": ["Its rates count the other saddles given too, while the barrier and the prefactor beside them are those of r²SCAN's highest alone. A height over it is from single points at both saddles, as the search left them, with spin tested only at a narrow gap. Relaxed HSE06 takes HSE06's.", "Much of the cell rearranges on the way, so its barrier and prefactor may depend strongly on the cell's size."]}], "barriers_of_the_other_hops_that_were_found,_in_r²SCAN_at_the_lower_cutoff_eV": [0.86, 1.03, 1.26, 1.77], "notes": ["While its hops were searched, it settled 0.13 eV under the first search's lowest form, in r²SCAN, and they start from there."]}, {"charge": "0", "start": {"it_is": "a peroxide ion", "bonds": ["O–O at 1.470 Å"], "its_anions": [{"atom": "O", "its_metals_(and_how_many_O_each_has)": "Zn at 1.98 Å (5 O), Zn at 2.08 Å (5 O)", "Bader_charge_e": -0.7}, {"atom": "O", "its_metals_(and_how_many_O_each_has)": "Ga at 1.86 Å (4 O), Zn at 1.95 Å (4 O)", "Bader_charge_e": -0.75}]}, "other_charges'_lowest_forms,_with_electrons_at_the_conduction_edge": {"−1": {"away_Å": 6.0, "over_this_start,_with_that_move_but_no_barrier_eV": {"HSE06, relaxed": -0.53}}, "−2": {"away_Å": 6.0, "over_this_start,_with_that_move_but_no_barrier_eV": {"r²SCAN": -1.81, "HSE06": -2.23, "DD-PBE0": -3.0, "HISS": -3.05, "HSE06, relaxed": -2.26}}}, "search": "36 relaxations at neighbouring places, 13 NEBs and 17 saddles, some of which may be the same", "hops": [{"hop": "the O–O bond passes to another pair of O", "saddles_on_the_way": 1, "film's_change": {"furthest_move": "O by 1.32 Å", "move_over_0.5_Å": "1 O", "bonds_broken": "1 Zn–O", "bonds_made": "2 Zn–O"}, "saddle": {"its_unstable_mode_moves_most": "O", "bonds": ["O–O at 1.839 Å", "O–O at 2.032 Å"], "its_anions": [{"atom": "O", "its_metals_(and_how_many_O_each_has)": "Ga at 1.93 Å (5 O), Zn at 2.00 Å (4 O), In at 2.30 Å (5 O)", "Bader_charge_e": -0.95}, {"atom": "O", "its_metals_(and_how_many_O_each_has)": "Zn at 1.89 Å (4 O), Ga at 2.04 Å (5 O), Zn at 2.14 Å (6 O)", "Bader_charge_e": -0.72}, {"atom": "O", "its_metals_(and_how_many_O_each_has)": "Ga at 1.83 Å (4 O), Zn at 1.92 Å (4 O), Zn at 2.17 Å (6 O)", "Bader_charge_e": -1.12}], "moving_O's_metals": "Zn at 1.89 Å (4 O), Ga at 2.04 Å (5 O), Zn at 2.14 Å (6 O)", "atoms_within_3.5_Å_of_the_moving_O_xyz": "O 0.00 0.00 0.00; O -1.31 0.89 -0.93; Zn -0.66 0.83 1.56; O 1.46 -1.13 0.86; Ga 0.32 0.64 -1.91; Zn -0.22 -2.12 -0.10; O 0.50 -1.16 -2.21; Zn -2.80 -0.32 -0.35; O 0.93 2.40 -1.42; O -0.04 2.73 1.22; O -2.49 0.12 1.69; O -2.15 -2.11 -0.67; Ga 3.06 -0.33 0.48; O -0.59 -2.47 1.94; Zn 1.83 2.71 0.41; In -0.92 3.15 -0.66; Zn 1.10 -1.82 2.61", "imaginary_wavenumber_cm⁻¹": 238}, "end": {"it_is": "a peroxide ion", "bonds": ["O–O at 1.526 Å"], "its_anions": [{"atom": "O", "its_metals_(and_how_many_O_each_has)": "Zn at 2.06 Å (4 O), Ga at 2.10 Å (5 O), In at 2.31 Å (5 O)", "Bader_charge_e": -0.73}, {"atom": "O", "its_metals_(and_how_many_O_each_has)": "Zn at 1.92 Å (5 O), Ga at 1.95 Å (5 O), Zn at 2.24 Å (6 O)", "Bader_charge_e": -0.75}]}, "end_over_the_start_eV": {"r²SCAN": 0.69, "HSE06": 0.83, "DD-PBE0": 0.85, "HISS": 0.96, "HSE06, relaxed": 0.82}, "barrier_eV": {"r²SCAN": 0.94, "HSE06": 1.38, "DD-PBE0": 1.45, "HISS": 1.74, "HSE06, relaxed": 1.38}, "barrier's_range_across_methods": {"eV": 0.81, "percent_of_their_mean": 59}, "zero-point_change_eV": -0.04, "rates": {"100 °C": {"prefactor_THz": 19.0, "log10_of_the_rate_per_second": {"r²SCAN": 0.6, "HSE06": -5.4, "DD-PBE0": -6.3, "HISS": -10.3, "HSE06, relaxed": -5.4}, "range_in_decades": 10.9}, "250 °C": {"prefactor_THz": 16.0, "log10_of_the_rate_per_second": {"r²SCAN": 4.2, "HSE06": -0.1, "DD-PBE0": -0.7, "HISS": -3.6, "HSE06, relaxed": -0.1}, "range_in_decades": 7.8}, "400 °C": {"prefactor_THz": 15.0, "log10_of_the_rate_per_second": {"r²SCAN": 6.2, "HSE06": 2.8, "DD-PBE0": 2.3, "HISS": 0.1, "HSE06, relaxed": 2.8}, "range_in_decades": 6.1}}}], "barriers_of_the_other_hops_that_were_found,_in_r²SCAN_at_the_lower_cutoff_eV": [1.02, 1.44, 1.44, 1.53, 1.74, 1.83], "notes": ["In r²SCAN, HSE06, DD-PBE0, HISS and relaxed HSE06, another charge's lowest form lies under the top of every hop that was found, so it may sooner change its charge in a film that has free electrons. Doing so in place may take more."]}], "note_on_the_runs": "A run of rough relaxations has up to four, with the time of all and the steps of the longest.", "run_times": ["rough r²SCAN relaxations of a search, in our DFT code, 21 runs (157 atoms): 278 to 2,353 s each on 4 vCPUs (AMD EPYC, Intel Xeon).", "rough r²SCAN bands, with their saddles and descents, in our DFT code, 44 runs (157 atoms): 131 to 3,837 s each on 4 vCPUs (AMD EPYC, Intel Xeon).", "r²SCAN saddle search and single point, in our DFT code, 3 runs (157 atoms): 229 to 582 s each on 8 vCPUs (AMD EPYC, Intel Xeon).", "single points in HSE06, DD-PBE0, HISS, with the search for lower states, in our DFT code, 4 runs (157 atoms): 677 to 1,579 s each on 16 vCPUs (AMD EPYC, Intel Xeon).", "HSE06 saddle search and single point, in our DFT code, 2 runs (157 atoms): 29 to 31 s each on one H100.", "r²SCAN relaxation and single point, in our DFT code, 3 runs (157 atoms): 216 to 335 s each on 8 vCPUs (AMD EPYC, Intel Xeon).", "HSE06 relaxation and single point, in our DFT code, 2 runs (157 atoms): 528 to 694 s each on 16 vCPUs (AMD EPYC, Intel Xeon).", "the whole cell's rough r²SCAN force constants, by finite differences, in our DFT code, 7 runs (157 atoms): 158 to 199 s each on one H100.", "the whole cell's rough r²SCAN force constants, by finite differences, in our DFT code, 2 runs (157 atoms): 10,427 to 10,475 s each on 4 vCPUs (AMD EPYC).", "single points in HSE06, DD-PBE0, HISS, with the search for lower states, in our DFT code, 2 runs (157 atoms): 38 to 39 s each on one H100.", "HSE06 saddle search and single point, in our DFT code (157 atoms): 965 s on 16 vCPUs (AMD EPYC).", "HSE06 relaxation and single point, in our DFT code (157 atoms): 21 s on one H100.", "single points in r²SCAN, HSE06, DD-PBE0, HISS, with the search for lower states, in our DFT code, 6 runs (157 atoms): 38 to 53 s each on one H100."]}